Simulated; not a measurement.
{"property": "cleavage with guests", "host": "Mo", "host_structure": "bcc", "plane": "(1 0 0)", "guest": "Pb on Mo sites", "coverage": "2.52 per nm², which is 1 in 4 of the plane's own cells", "series": ["The cleavage of bcc Mo on (1 0 0), with guests on Mo sites, 1 in 4 cells", "The cleavage of bcc Mo on (1 0 0), with Pb on Mo sites"], "definition": "The guests lie in an ordered sheet at the cut. The work of separation is the energy to part the crystal at a cut, per unit area, and so is the sum of the two new faces' energies. The rigid one moves the two sides apart with no atom relaxed, and the traction is its slope with the opening. The relaxed work's change for each guest is the guest's energy on the new face less that in the crystal, which is the segregation energy in Rice and Wang's theory of embrittlement. A negative one weakens the crystal. The number of guests is fixed, as in a fast fracture, and every cell is neutral. The relaxed work takes them from their lowest form in the crystal to their lowest on a face, and the rigid one parts the crystal as it has relaxed around them. The rigid values are those of one cut. The cut one layer further along, or one that leaves the guests on the other half, can be weaker. Other defects of the same atoms in the crystal, such as an interstitial guest beside a vacancy, weren't searched, and may be lower. The z axis is the plane's normal, so a slab's upper face is (1 0 0).", "method": "r²SCAN in VASP 6.6.1 (a patched build), on 40 sites that are 15.8 Å thick, in a cell of 6.30 × 6.30 Å, with about 12.5 Å of vacuum once they're apart. The learned potential PET-MAD ranked the plane's cuts, of which r²SCAN's lowest was taken, and searched the clean faces for a reconstruction in this cell. It then relaxed the guest from the faces' outermost Mo sites, and from each sort of Mo site in the crystal, in 22 relaxations. r²SCAN relaxed the lowest forms, and every value and structure here is DFT's. In the crystal the plane's lattice and the cell's lean were held, and its height relaxed on the coarser mesh, so the traction at no opening isn't quite zero. The guest was given no moment of its own in its relaxations. In the guest's relaxations, the host's own atoms were given moments only on a face whose clean form has some. Proposed forms in which a layer peels off, or a whole dense plane of a clean face slides onto other sites, were left out, since in a metastable crystal they begin another phase. The slab's middle, with 8 of its atoms, was held as in the crystal. The rest was relaxed on 18 k-points, and the energy is on 49 k-points, with Methfessel–Paxton smearing of 0.16 eV and, where its faces differ, a dipole correction. A relaxation had that only if the slab has a gap and its two vacuum levels differ by over 1 eV. The closed cell has the same points in the plane, and its cut was opened by lengthening its third vector, with fewer points along that as it opens, which can move the curve's tail by up to 3% of the work. All values are from plane waves to 600 eV and the PAW datasets Mo_sv_GW and Pb_d_GW. Stresses were corrected for the basis's Pulay stress. Moments, parallel on each face, were tried on any d elements among the atoms that lose bonds. A magnetic state is given if it's over 4 meV lower, so where moments are just setting in, a traction can be too high by a few per cent of the peak. PBEsol, RPBE and r²SCAN+rVV10 repeated the key energies, and the traction at r²SCAN's peak, as single points on its structures, strained to their own lattices, but for r²SCAN+rVV10, which is on r²SCAN's. The other functionals had the starting moments of r²SCAN's magnetic states, and tried no others. Bader's charges are from critic2. Neighbours are listed out to 3.33 Å, or to 1.22 times the nearest one's distance if that is more, and gaps are those on the k-mesh. There is no spin–orbit coupling, zero-point motion or temperature.", "known_errors": "On the cases calculated so far, the main method missed its check against published measurements, most of them taken from abstracts or at second hand: against solutes' measured enthalpies of segregation to elements' surfaces, the sign was right in 63 of 69. The size was off by 85% (0.33 eV) at the median of 30, and typically 1.7 times the measured one, and the order was right in 87% of the pairs whose measurements differ by over 30%. In a few tests, a finer k-mesh, a thicker slab or single points in a second code, our DFT code, moved a guest's change in the relaxed work by about 0.01 eV, or under 1% of its cell's work. A harder search of 9 random cases moved none by over 0.01 eV. Those forms are included, but a face, or a guest on a site, may have a lower one too. The changes in the rigid work and the traction depend far more on the guest's form, and on how it lies to the cut: with N in AlN, two equally low forms give the first as 0.0 and −1.0 eV. ", "doubts": ["Some of these results are doubtful; see the notes after them."], "change_in_the_relaxed_work_eV_per_guest": {"r2SCAN": -4.25, "PBEsol": -4.22, "RPBE": -4.19, "r2SCAN+rVV10": -4.24}, "agreement_on_that_change": "The methods agree on the sign. They span 0.06 eV, or 1% of their mean size.", "change_in_the_relaxed_work_percent": {"r2SCAN": -25.2, "PBEsol": -24.4, "RPBE": -27.9, "r2SCAN+rVV10": -22.8}, "change_in_the_rigid_work_eV_per_guest": {"r2SCAN": -3.67, "PBEsol": -3.54, "RPBE": -3.5, "r2SCAN+rVV10": -3.69}, "change_in_the_peak_traction_percent": {"r2SCAN": -18.8, "PBEsol": -17.8, "RPBE": -19.8, "r2SCAN+rVV10": -18.1}, "agreement_on_the_traction's_change": "The methods agree on the sign. They span 2 percentage points, or 11% of their mean size.", "relaxed_work_of_separation_J_per_m2": {"with_guests": {"r2SCAN": 5.09, "PBEsol": 5.35, "RPBE": 4.29, "r2SCAN+rVV10": 5.77}, "clean": {"r2SCAN": 6.81, "PBEsol": 7.08, "RPBE": 5.96, "r2SCAN+rVV10": 7.48}}, "peak_traction_GPa": {"with_guests": {"r2SCAN": 34.8, "PBEsol": 34.7, "RPBE": 29.8, "r2SCAN+rVV10": 36.5}, "clean": {"r2SCAN": 42.9, "PBEsol": 42.2, "RPBE": 37.1, "r2SCAN+rVV10": 44.6}}, "cut": {"bonds_broken_in_the_cell": "16 Mo–Mo of 2.73 Å, 8 Mo–Mo of 3.15 Å", "outermost_atoms": "4 Mo on both faces", "gap_between_its_atomic_planes_ang": 1.58}, "perfect_crystal_r2SCAN": {"space_group": "Im-3m (229)", "conventional_cell_to_which_the_indices_refer": {"a_ang": 3.151}, "atoms": [{"element": "Mo", "neighbours_ang": "8 Mo at 2.729, 6 Mo at 3.151", "bader_charge_e": 0.0}]}, "guest_in_the_crystal_r2SCAN": {"distance_from_the_cut's_middle_ang": 0.83, "neighbours_ang": "8 Mo at 2.823, 4 Mo at 3.151, 2 Mo at 3.181", "bader_charge_e": -0.39, "expansion_along_the_normal_on_the_coarser_mesh_ang": 0.11, "that_on_the_finer_mesh_estimated_from_its_remaining_stress_ang": 0.09, "starts_on_the_coarser_mesh": [{"start": "one of the search's", "ended": "as the one given"}], "structure": {"cell_ang": [[6.303, 0.0, 0.0], [0.0, 6.303, 0.0], [0.0, 0.0, 15.867]], "atoms_ang": ["Mo 1.532 -1.532 0.857", "Mo 3.151 -3.151 2.387", "Mo 4.727 -4.727 3.990", "Mo 6.303 -6.303 5.552", "Mo 7.878 -7.878 7.140", "Mo 9.454 -9.454 8.731", "Mo 11.030 -11.030 10.290", "Mo 12.606 -12.606 11.865", "Mo 14.138 -14.138 13.423", "Mo 1.532 1.532 0.857", "Mo 3.151 0.000 2.418", "Mo 4.727 -1.575 3.990", "Mo 6.303 -3.151 5.566", "Mo 7.878 -4.728 7.140", "Mo 9.454 -6.303 8.714", "Mo 11.030 -7.878 10.290", "Mo 12.606 -9.454 11.862", "Mo 14.138 -11.073 13.423", "Mo 15.757 -12.606 15.074", "Mo 4.770 -1.532 0.857", "Mo 6.303 -3.151 2.418", "Mo 7.878 -4.727 3.990", "Mo 9.454 -6.303 5.566", "Mo 11.031 -7.878 7.140", "Mo 12.606 -9.454 8.714", "Mo 14.181 -11.030 10.290", "Mo 15.757 -12.606 11.862", "Mo 17.376 -14.138 13.423", "Mo 18.908 -15.757 15.074", "Mo 4.770 1.532 0.857", "Mo 6.303 0.000 2.415", "Mo 7.878 -1.575 3.990", "Mo 9.454 -3.151 5.549", "Mo 11.031 -4.728 7.140", "Mo 12.606 -6.303 8.728", "Mo 14.181 -7.878 10.290", "Mo 15.757 -9.454 11.893", "Mo 17.376 -11.073 13.423", "Mo 18.908 -12.606 15.074", "Pb 15.757 -15.757 15.074"]}}, "guest_on_a_face_r2SCAN": {"face": "upper", "height_over_the_host's_outermost_atom_ang": 0.7, "neighbours_ang": "4 Mo at 3.056, 4 Mo at 3.229, 1 Mo at 3.652", "bader_charge_e": -0.22, "work_function_eV": {"upper_face": 3.68, "lower_face": 3.97}, "starts_on_the_coarser_mesh": [{"start": "one of the search's", "ended": "as the one given"}], "structure": {"cell_ang": [[6.303, 0.0, 0.0], [0.0, 6.303, 0.0], [0.0, 0.0, 26.7]], "atoms_ang": ["Mo 1.746 -1.399 6.360", "Mo 3.140 -3.163 7.792", "Mo 4.729 -4.725 9.407", "Mo 6.299 -6.306 10.960", "Mo 7.878 -7.878 12.553", "Mo 9.454 -9.454 14.128", "Mo 11.025 -11.027 15.728", "Mo 12.605 -12.606 17.230", "Mo 14.163 -14.160 18.901", "Mo 1.401 1.401 6.358", "Mo 3.160 0.008 7.796", "Mo 4.725 -1.578 9.409", "Mo 6.302 -3.153 10.958", "Mo 7.878 -4.727 12.553", "Mo 9.454 -6.303 14.128", "Mo 11.028 -7.881 15.727", "Mo 12.607 -9.453 17.251", "Mo 14.164 -11.047 18.902", "Mo 15.757 -12.602 20.261", "Mo 4.556 -1.747 6.364", "Mo 6.311 -3.143 7.796", "Mo 7.877 -4.728 9.406", "Mo 9.453 -6.304 10.958", "Mo 11.030 -7.878 12.553", "Mo 12.606 -9.454 14.128", "Mo 14.187 -11.024 15.728", "Mo 15.758 -12.604 17.251", "Mo 17.353 -14.161 18.903", "Mo 18.912 -15.757 20.261", "Mo 4.904 1.746 6.360", "Mo 6.293 -0.010 7.796", "Mo 7.881 -1.574 9.407", "Mo 9.452 -3.154 10.955", "Mo 11.030 -4.727 12.553", "Mo 12.606 -6.303 14.128", "Mo 14.184 -7.883 15.728", "Mo 15.758 -9.454 17.312", "Mo 17.353 -11.048 18.901", "Mo 18.907 -12.607 20.231", "Pb 15.758 -15.756 20.965"]}}, "clean_slab_r2SCAN": {"work_function_eV": 3.97, "largest_move_from_the_crystal's_sites_ang": 0.27, "gain_over_the_plane's_own_cell_by_reconstructing_J_per_m2": 0.15}, "rigid_opening_with_guests_r2SCAN": {"columns": ["opening_ang", "energy_J_per_m2", "traction_GPa", "largest_moment_muB"], "rows": ["0 | 0.0 | 0.46 | –", "0.25 | 0.378 | 25.4 | –", "0.45 | 0.972 | 33.0 | –", "0.65 | 1.657 | 34.8 | –", "0.9 | 2.503 | 32.4 | –", "1.4 | 3.892 | 22.8 | –", "apart | 6.093 | – | 0.5"]}, "rigid_opening_clean_r2SCAN": {"columns": ["opening_ang", "energy_J_per_m2", "traction_GPa", "largest_moment_muB"], "rows": ["0 | 0.0 | -0.46 | –", "0.25 | 0.418 | 31.0 | –", "0.45 | 1.153 | 40.9 | –", "0.65 | 2.0 | 42.9 | –", "0.9 | 3.052 | 40.6 | –", "1.4 | 4.792 | 29.3 | –", "2.2 | 6.391 | 12.4 | 0.62", "apart | 7.573 | – | 0.74"]}, "notes_on_the_results": {"doubts": ["From either of two starts, a single point for PBEsol's value kept under half the moments of the state that it repeats, so it may be another magnetic state's.", "From either of two starts, a single point for RPBE's value kept under half the moments of the state that it repeats, so it may be another magnetic state's.", "r²SCAN gave the host's atoms at the faces moments of up to 0.74 μB, though the crystal isn't a magnet. It tends to overstate metals' magnetism."]}, "run_times": ["r²SCAN relaxation of the crystal, in VASP (1 atoms): 178 s on 16 vCPUs (AMD EPYC).", "a search of cuts and their faces on the learned potential PET-MAD (10 atoms): 68 s on 16 vCPUs (Intel Xeon).", "r²SCAN relaxation of a slab, in VASP (10 atoms): 504 s on 16 vCPUs (AMD EPYC).", "r²SCAN trial of moments, in VASP (10 atoms): 2,384 s on 16 vCPUs (AMD EPYC).", "r²SCAN relaxation of a slab, from a shake, in VASP (10 atoms): 1,091 s on 16 vCPUs (AMD EPYC).", "a search of faces in a wider cell on the learned potential PET-MAD (40 atoms): 252 s on 16 vCPUs (Intel Xeon).", "r²SCAN relaxation of a slab, in VASP, 3 runs (40 atoms): 1,081 to 4,893 s each on 32 vCPUs (AMD EPYC).", "r²SCAN trial of moments, in VASP (40 atoms): 6,161 s on 32 vCPUs (AMD EPYC).", "r²SCAN relaxation of a slab, from a shake, in VASP (40 atoms): 6,433 s on 32 vCPUs (AMD EPYC).", "a search of a guest's sites on the learned potential PET-MAD (40 atoms): 91 s on 16 vCPUs (Intel Xeon).", "r²SCAN single point of the closed cell, in VASP, 3 runs (40 atoms): 1,000 to 1,833 s each on 32 vCPUs (AMD EPYC).", "r²SCAN single point of a slab, in VASP, 4 runs (40 atoms): 3,921 to 5,970 s each on 32 vCPUs (AMD EPYC, Intel Xeon).", "r²SCAN single point of a partly opened cut, in VASP, 11 runs (40 atoms): 1,356 to 7,565 s each on 32 vCPUs (AMD EPYC, Intel Xeon).", "PBEsol relaxation of the crystal, in VASP (1 atoms): 78 s on 16 vCPUs (AMD EPYC).", "PBEsol single point of the closed cell, in VASP, 2 runs (40 atoms): 855 to 1,057 s each on 32 vCPUs (AMD EPYC, Intel Xeon).", "PBEsol single point of a slab, in VASP, 6 runs (40 atoms): 1,627 to 6,297 s each on 32 vCPUs (AMD EPYC).", "PBEsol single point of a partly opened cut, in VASP, 2 runs (40 atoms): 907 to 1,095 s each on 32 vCPUs (AMD EPYC, Intel Xeon).", "RPBE relaxation of the crystal, in VASP (1 atoms): 36 s on 16 vCPUs (AMD EPYC).", "RPBE single point of the closed cell, in VASP, 2 runs (40 atoms): 942 to 1,072 s each on 32 vCPUs (AMD EPYC, Intel Xeon).", "RPBE single point of a slab, in VASP, 6 runs (40 atoms): 1,734 to 5,102 s each on 32 vCPUs (AMD EPYC, Intel Xeon).", "RPBE single point of a partly opened cut, in VASP, 2 runs (40 atoms): 847 to 1,274 s each on 32 vCPUs (AMD EPYC).", "r²SCAN+rVV10 single point of the closed cell, in VASP, 2 runs (40 atoms): 857 to 1,224 s each on 32 vCPUs (AMD EPYC).", "r²SCAN+rVV10 single point of a slab, in VASP, 4 runs (40 atoms): 1,966 to 6,593 s each on 32 vCPUs (AMD EPYC).", "r²SCAN+rVV10 single point of a partly opened cut, in VASP, 2 runs (40 atoms): 1,111 to 1,623 s each on 32 vCPUs (AMD EPYC).", "r²SCAN relaxation of the crystal with its guest, in VASP (40 atoms): 2,558 s on 32 vCPUs (Intel Xeon).", "a single point, in VASP, with no result as it passed its time limit: 36,004 s on 32 vCPUs (AMD EPYC)."]}